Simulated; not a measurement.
{"material": "Pnnm NiSb₂(101) on R3m RbIO₃(11-20)", "family": "metals on semiconductors and insulators", "design": {"substrate": "RbIO3", "film": "NiSb2", "fit": 1}, "method": "One abrupt interface between two stoichiometric slabs in vacuum, at 0 K, with the film strained to the substrate. Indices are on the axes of each space group's standard setting. Each crystal was relaxed beforehand in r²SCAN+rVV10 in VASP. The learned potential PET-MAD ranked its faces and endings, and with D3 chose the arrangement, and but for magnetic metals and some other magnets set the film's thinning and inner displacements and each slab's far face, which DFT holds as they are. r²SCAN+rVV10 in our DFT code (PAW, 480 eV, dipole correction) relaxed up to 6 Å on each side of the interface, and the same atoms of each slab alone, for up to three pairs of endings. The values are those of the pair with the highest work of separation less the cost of its two cuts, which is the potential's less what the bare slabs gain in DFT. Band edges are those of the unstrained bulk crystals in HSE06, plus any spin–orbit shift from r²SCAN in VASP, lined up by the atoms' potentials in each slab's middle, and followed to the interface along any field there.", "check_against_measurements": {"summary": "The barriers were compared with published measurements on 249 pairs, whatever face was measured and with a pair's two barriers related by its measured gap, and were 0.45 eV off for electrons and 0.53 for holes (root mean square), with the largest misses on wide gaps. Their differences between two substrates under one metal beat predicting none, though for electrons only narrowly without the gaps of over 5 eV, but those between two metals on one substrate didn't: they were 0.44 eV off against 0.38, though 70% of those measured at 0.2 eV or more had the right sign. The works were compared with those of 62 pairs, mostly from liquid drops on ceramics or glass and then raised by 28% (the median by which the solid metals' calculated surface energies exceed their liquids' measured surface tensions), and were 0.76 J/m² too high on average, most of all on nitrides, SiC and diamond, and their differences were worse than predicting none (1.04 against 0.54 J/m²). The dipole is unchecked. Where two metals' barriers were calculated to differ by 0.65 eV or more, the measured difference was typically a third of that, so a ranking of metals is the calculation's, and may not hold in real contacts. The 25 electron barriers that were calculated at 0.6 eV or less, with 1.5 eV or more for holes, were 0.5 eV too low on average. About a fifth of the library was added after this comparison: most of its magnets, ordered alloys and semimetals, every crystal of over 24 atoms, and those with Pr, Nd or a noble gas. Eleven electron barriers with those metals, seven of them Cr's, were then 0.77 eV off, or 0.43 without Cr on BN, which was 2.2 eV too low. Three more were stopped unfinished.", "properties": {"electron barrier": {"bar": "missed, with an error in a change of substrate of 0.63 eV, against a bar of 0.40 and 1.31 for predicting no change", "least_change_taken_as_resolved": "0.65 eV"}, "hole barrier": {"bar": "missed, with an error in a change of substrate of 0.80 eV, against a bar of 0.40 and 1.71 for predicting no change", "least_change_taken_as_resolved": "0.8 eV"}}, "failed": {"a barrier's change between two metals on one substrate": "an error of 0.44 eV, against a bar of 0.40 and 0.38 for predicting no change", "work of separation": "an error in a change of 1.04 J/m², against a bar of 0.45 and 0.54 for predicting no change"}}, "known_limit": "Against measurements of liquid metals on crystals with a gap, this method's works of separation did worse than predicting no change. They are those of ideal, clean faces, and can be many times the measured ones, above all on diamond, SiC and nitrides.", "warnings": ["Nothing tests how far the two crystals would react in time, or whether this interface could be grown. Other faces, endings or oxygen contents can give very different values."], "substrate": {"formula": "RbIO3", "space_group": "R3m", "lattice_lengths_A": [6.315, 6.315, 7.751], "face": "(11-20)", "cells_in_the_ending": 1, "outer_planes_before_relaxing": "O, RbIO at 1.4 Å, O at 2.8 Å", "on_the_relaxed_bare_face": "each element's outermost atom lies at a depth of 0.0 Å for O, 1.0 Å for I and 1.2 Å for Rb", "hse06_gap_eV": 3.59, "r2scan_rvv10_gap_without_spin_orbit_coupling_eV": 3.05, "spin_orbit_coupling_included": true, "bare_ionisation_energy_eV": 6.67, "bare_electron_affinity_eV": 3.08}, "film": {"formula": "NiSb2", "space_group": "Pnnm", "lattice_lengths_A": [5.172, 6.294, 3.848], "face": "(101)", "cells_in_the_ending": 1, "outer_planes_before_relaxing": "Sb₂, Ni₂ at 0.7 Å, Sb₂ at 1.4 Å", "on_the_relaxed_bare_face": "each element's outermost atom lies at a depth of 0.0 Å for Sb and 0.8 Å for Ni", "note": "The lattice lengths are the unstrained crystal's, and the bare levels the strained film's.", "bare_work_function_eV": 4.66}, "fit": "2 cells of NiSb₂(101) on 3 of RbIO₃(11-20), with [010] along [1-102], in 84.8 Å² and 138 atoms; the film is strained by +4.0% and +0.5% in the plane and −1.2% along its normal", "values": {"electron_barrier_eV": 1.46, "hole_barrier_eV": 2.12, "work_of_separation_J_per_m2": 0.33, "shortest_distance_across_A": 2.18, "interface_dipole_eV": 0.11}, "standard_errors": {}, "definitions": {"electron_barrier_eV": "The substrate's conduction edge less the Fermi level.", "hole_barrier_eV": "The Fermi level less the substrate's valence edge.", "work_of_separation_J_per_m2": "The energy to part the interface into two relaxed slabs, with the film still strained.", "shortest_distance_across_A": "The shortest distance between an atom of the substrate and one of the film.", "interface_dipole_eV": "How far joining raises the film's levels against the substrate's, from where a common vacuum level puts them."}, "search": ["the learned potential PET-MAD, with D3's dispersion, relaxed 32 placings, and has a work of separation of 0.43 J/m² for this one", "RbIO₃ ends, before relaxing and in one cell of its face, in O, RbIO at 1.4 Å, O at 2.8 Å", "NiSb₂ ends, before relaxing and in one cell of its face, in Sb₂, Ni₂ at 0.7 Å, Sb₂ at 1.4 Å"], "other_endings": [], "bonding": "shortest distance across 2.18 Å (Ni–O, the film's atom first); contacts within 1.17 times their covalent radii and 0.7 Å of both atoms' shortest: Ni–O 1.2 per nm² at 2.18 Å, Sb–Rb 2.4 per nm² at 3.72–3.88 Å, Ni–Rb 1.2 per nm² at 3.98 Å", "structure": {"cell_A": [[0.013, 6.324, 0.0], [-13.405, 0.0, 0.0], [0.0, 0.0, 43.2]], "symbols": "O Rb I O O O Rb I O O O Rb I O O O Rb I O O O Rb I O O O Rb I O O O Rb I O O O Rb I O O O Rb I O O O Rb I O O O Rb I O O O Rb I O O O Rb I O O O Rb I O O O Rb I O O O Rb I O O O Rb I O O O Rb I O O Sb Sb Ni Ni Sb Sb Sb Sb Ni Ni Sb Sb Sb Sb Ni Ni Sb Sb Sb Sb Ni Ni Sb Sb Sb Sb Ni Ni Sb Sb Sb Sb Ni Ni Sb Sb Sb Sb Ni Ni Sb Sb Sb Sb Ni Ni Sb Sb", "substrate_atoms": 90, "positions_from_the_learned_potential_A": [[-6.66, 1.74, 6.73], [-8.9, 3.22, 7.94], [-6.61, 0.27, 7.79], [-4.8, 6.24, 7.86], [-6.84, 1.08, 9.41], [-6.77, 4.35, 9.58], [-8.95, 6.26, 11.02], [-6.64, 3.22, 11.01], [-4.82, 2.99, 11.01], [-6.79, 4.41, 12.4], [-6.79, 1.25, 12.8], [-8.93, 3.16, 14.18], [-6.65, 0.08, 14.18], [-4.83, 6.19, 14.18], [-6.79, 1.25, 15.56], [-6.79, 4.41, 15.95], [-8.94, 0.0, 17.33], [-6.64, 3.24, 17.33], [-4.84, 3.03, 17.33], [-6.79, 4.41, 18.71], [-6.79, 1.25, 19.11], [-9.0, 3.09, 20.33], [-6.65, 6.31, 20.42], [-4.83, 6.11, 20.48], [-6.84, 1.09, 21.91], [-6.8, 4.18, 22.06], [-8.87, 6.08, 23.46], [-6.63, 2.95, 23.4], [-4.81, 2.7, 23.3], [-6.63, 4.23, 24.79], [-2.19, 1.74, 6.73], [-4.43, 3.22, 7.94], [-2.14, 0.27, 7.79], [-0.33, 6.24, 7.86], [-2.37, 1.08, 9.41], [-2.3, 4.35, 9.58], [-4.49, 6.26, 11.02], [-2.17, 3.22, 11.01], [-0.35, 2.99, 11.01], [-2.32, 4.41, 12.4], [-2.33, 1.25, 12.8], [-4.46, 3.16, 14.18], [-2.18, 0.08, 14.18], [-0.36, 6.19, 14.18], [-2.33, 1.25, 15.56], [-2.32, 4.41, 15.95], [-4.47, 0.0, 17.33], [-2.17, 3.24, 17.33], [-0.37, 3.03, 17.33], [-2.32, 4.41, 18.71], [-2.33, 1.25, 19.11], [-4.4, 3.1, 20.37], [-2.15, 0.08, 20.52], [-0.33, 6.13, 20.49], [-2.22, 1.28, 21.92], [-2.23, 4.5, 22.58], [-4.57, 6.16, 23.48], [-2.41, 3.25, 23.93], [-0.57, 3.34, 24.49], [-3.15, 4.45, 25.17], [-11.13, 1.74, 6.73], [-13.37, 3.22, 7.94], [-11.08, 0.27, 7.79], [-9.27, 6.24, 7.86], [-11.31, 1.08, 9.41], [-11.24, 4.35, 9.58], [-0.02, 6.26, 11.02], [-11.11, 3.22, 11.01], [-9.29, 2.99, 11.01], [-11.26, 4.41, 12.4], [-11.26, 1.25, 12.8], [-13.4, 3.16, 14.18], [-11.12, 0.08, 14.18], [-9.3, 6.19, 14.18], [-11.26, 1.25, 15.56], [-11.26, 4.41, 15.95], [-13.4, 0.0, 17.33], [-11.11, 3.24, 17.33], [-9.31, 3.03, 17.33], [-11.26, 4.41, 18.71], [-11.26, 1.25, 19.11], [-0.02, 3.14, 20.45], [-11.15, 0.06, 20.5], [-9.31, 6.17, 20.55], [-11.34, 1.21, 21.94], [-11.48, 4.34, 22.39], [0.0, 6.24, 23.66], [-10.95, 3.2, 23.73], [-9.19, 3.02, 23.24], [-10.76, 4.55, 25.02], [-5.88, 6.3, 36.47], [-9.23, 4.98, 36.47], [-11.53, 4.11, 35.63], [-8.18, 0.85, 35.64], [-10.5, 1.77, 35.51], [-7.15, 3.18, 35.5], [-7.12, 0.0, 33.6], [-10.46, 4.95, 33.6], [-6.15, 4.03, 33.2], [-9.51, 0.93, 33.2], [-5.15, 1.8, 32.49], [-8.49, 3.15, 32.48], [-9.32, 0.03, 30.74], [-5.95, 4.9, 30.71], [-8.36, 4.09, 30.09], [-4.99, 0.87, 30.09], [-7.36, 1.79, 29.55], [-3.97, 3.15, 29.44], [-4.96, 6.26, 27.65], [-8.3, 4.98, 27.67], [-10.72, 3.98, 26.96], [-7.33, 0.96, 27.17], [-9.64, 1.7, 26.48], [-6.26, 3.19, 26.71], [-12.58, 6.3, 36.47], [-2.53, 4.98, 36.47], [-4.83, 4.11, 35.63], [-1.48, 0.85, 35.64], [-3.8, 1.77, 35.51], [-0.45, 3.18, 35.5], [-0.42, 0.0, 33.6], [-3.75, 4.95, 33.6], [-12.86, 4.03, 33.2], [-2.81, 0.93, 33.2], [-11.85, 1.8, 32.49], [-1.79, 3.15, 32.48], [-2.63, 0.02, 30.77], [-12.62, 4.9, 30.73], [-1.62, 4.08, 30.15], [-11.68, 0.88, 30.1], [-0.63, 1.79, 29.63], [-10.69, 3.16, 29.34], [-11.61, 6.31, 27.67], [-1.53, 4.91, 27.76], [-3.83, 3.95, 27.04], [-0.61, 0.84, 27.32], [-2.88, 1.59, 26.62], [-13.14, 3.0, 26.57]], "relaxed_positions_A": [[-6.66, 1.74, 6.73], [-8.9, 3.22, 7.94], [-6.61, 0.27, 7.79], [-4.8, 6.24, 7.86], [-6.84, 1.08, 9.41], [-6.77, 4.35, 9.58], [-8.95, 6.26, 11.02], [-6.64, 3.22, 11.01], [-4.82, 2.99, 11.01], [-6.79, 4.41, 12.4], [-6.79, 1.25, 12.8], [-8.93, 3.16, 14.18], [-6.65, 0.08, 14.18], [-4.83, 6.19, 14.18], [-6.79, 1.25, 15.56], [-6.79, 4.41, 15.95], [-8.94, 0.0, 17.33], [-6.64, 3.24, 17.33], [-4.84, 3.03, 17.33], [-6.79, 4.41, 18.71], [-6.79, 1.25, 19.11], [-8.93, 3.12, 20.44], [-6.6, 6.39, 20.48], [-4.8, 6.17, 20.45], [-6.72, 1.19, 21.91], [-6.81, 4.24, 21.98], [-8.85, 6.33, 23.47], [-6.52, 3.45, 23.6], [-4.72, 3.2, 23.46], [-6.63, 4.95, 24.59], [-2.19, 1.74, 6.73], [-4.43, 3.22, 7.94], [-2.14, 0.27, 7.79], [-0.33, 6.24, 7.86], [-2.37, 1.08, 9.41], [-2.3, 4.35, 9.58], [-4.49, 6.26, 11.02], [-2.17, 3.22, 11.01], [-0.35, 2.99, 11.01], [-2.32, 4.41, 12.4], [-2.33, 1.25, 12.8], [-4.46, 3.16, 14.18], [-2.18, 0.08, 14.18], [-0.36, 6.19, 14.18], [-2.33, 1.25, 15.56], [-2.32, 4.41, 15.95], [-4.47, 0.0, 17.33], [-2.17, 3.24, 17.33], [-0.37, 3.03, 17.33], [-2.32, 4.41, 18.71], [-2.33, 1.25, 19.11], [-4.44, 3.13, 20.44], [-2.15, 0.07, 20.49], [-0.33, 6.19, 20.46], [-2.27, 1.21, 21.91], [-2.26, 4.3, 22.08], [-4.38, 6.44, 23.57], [-2.1, 3.41, 23.65], [-0.3, 3.08, 23.62], [-2.17, 4.84, 24.75], [-11.13, 1.74, 6.73], [-13.37, 3.22, 7.94], [-11.08, 0.27, 7.79], [-9.27, 6.24, 7.86], [-11.31, 1.08, 9.41], [-11.24, 4.35, 9.58], [-0.02, 6.26, 11.02], [-11.11, 3.22, 11.01], [-9.29, 2.99, 11.01], [-11.26, 4.41, 12.4], [-11.26, 1.25, 12.8], [-13.4, 3.16, 14.18], [-11.12, 0.08, 14.18], [-9.3, 6.19, 14.18], [-11.26, 1.25, 15.56], [-11.26, 4.41, 15.95], [-13.4, 0.0, 17.33], [-11.11, 3.24, 17.33], [-9.31, 3.03, 17.33], [-11.26, 4.41, 18.71], [-11.26, 1.25, 19.11], [0.03, 3.16, 20.52], [-11.13, 0.11, 20.52], [-9.31, 6.21, 20.53], [-11.29, 1.3, 21.89], [-11.26, 4.53, 22.55], [0.04, 6.4, 23.65], [-10.9, 3.33, 23.85], [-9.17, 2.98, 23.44], [-10.65, 4.51, 25.23], [-6.04, 6.05, 36.72], [-9.39, 4.73, 36.72], [-11.68, 3.86, 35.88], [-8.34, 0.6, 35.89], [-10.66, 1.52, 35.75], [-7.31, 2.93, 35.75], [-7.27, -0.25, 33.85], [-10.61, 4.7, 33.85], [-6.31, 3.78, 33.45], [-9.67, 0.67, 33.45], [-5.3, 1.55, 32.74], [-8.65, 2.9, 32.73], [-9.55, -0.22, 30.96], [-6.19, 4.66, 30.98], [-8.55, 3.84, 30.34], [-5.21, 0.59, 30.35], [-7.57, 1.57, 29.77], [-4.21, 2.87, 29.81], [-4.84, 6.04, 27.87], [-8.2, 4.62, 27.87], [-10.62, 3.75, 27.28], [-7.24, 0.63, 27.54], [-9.51, 1.47, 26.83], [-6.15, 2.82, 26.92], [-12.74, 6.05, 36.72], [-2.69, 4.73, 36.72], [-4.98, 3.86, 35.88], [-1.64, 0.6, 35.89], [-3.96, 1.52, 35.75], [-0.6, 2.93, 35.75], [-0.57, -0.25, 33.85], [-3.91, 4.7, 33.85], [-13.01, 3.78, 33.45], [-2.96, 0.67, 33.45], [-12.01, 1.55, 32.74], [-1.95, 2.9, 32.73], [-2.83, -0.21, 30.96], [-12.87, 4.67, 30.95], [-1.86, 3.85, 30.35], [-11.89, 0.63, 30.33], [-0.84, 1.59, 29.78], [-10.89, 2.93, 29.63], [-11.56, 6.08, 27.89], [-1.52, 4.63, 27.86], [-3.88, 3.7, 27.55], [-0.55, 0.63, 27.55], [-2.82, 1.5, 26.84], [-12.97, 2.79, 26.85]], "largest_force_eV_per_A": 0.049}, "run_times": ["structure search with the learned potential PET-MAD and D3 (138 atoms): 212 s on 16 vCPUs (AMD EPYC).", "r²SCAN+rVV10 potentials and edges of a bulk crystal in our DFT code (5 atoms): 5 s on 16 vCPUs (AMD EPYC).", "HSE06 band edges of a bulk crystal in our DFT code (5 atoms): 7 s on 16 vCPUs (AMD EPYC).", "r²SCAN+rVV10 relaxation of a slab in our DFT code, 3 runs (48 to 138 atoms): 141 to 1,576 s each on 16 vCPUs (Intel Xeon).", "r²SCAN+rVV10 single point of a slab in our DFT code, 3 runs (48 to 138 atoms): 107 to 494 s each on 16 vCPUs (Intel Xeon)."]}